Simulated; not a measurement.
{"material": "R-3 NiTiO₃(0001) on P6₃/mmc SrCuAs(0001)", "family": "junctions of semiconductors and insulators", "design": {"substrate": "SrCuAs", "film": "NiTiO3", "fit": 1}, "method": "Our DFT code. r²SCAN+rVV10 with PAW at 480 eV and a dipole correction, on two stoichiometric slabs that meet at one interface, in vacuum. A metal's slab is about 12 Å thick, and another's about 18 to 22 Å, or less in the densest crystals. The learned potential PET-MAD, with D3, thins the strained film, relaxes each slab's far face, and searches the placings of a few stored endings. It moves a magnetic metal, and some other magnets, only as a whole, and those thin as a usual metal does. For up to three pairs of endings, DFT then relaxes up to 6 Å on each side of the interface, with the rest of the film rigid, and the same atoms of each slab alone. The values are those of the pair with the highest work of separation less the cost of its two cuts, which is the potential's less what the bare slabs gain in DFT. Band edges are the unstrained bulk crystals' in HSE06, plus spin–orbit shifts from r²SCAN in VASP where an element is as heavy as Cu (in a magnet, only with Se, Br, Te or I). They are lined up by the atoms' potentials in each slab's middle, and followed to the interface along any field there. Where a metal's carriers enter r²SCAN's own bands, they are read just behind the relaxed atoms. The crystals were relaxed once beforehand in VASP's r²SCAN+rVV10, and PET-MAD ranked their faces.", "check_against_measurements": {"summary": "The valence offsets were compared with published measurements on 103 pairs, whatever face was measured, and the conduction offsets on 40, many of them derived from measured gaps. They were 0.91 and 0.93 eV off (root mean square). Half of the valence offsets were within 0.38 eV, but 19 missed by over 1 eV, and the worst by 3.9 eV. Sorted afterwards, those with a face that is said to be made neutral by a partly filled plane, or with a warning of a field, did no better than predicting no change, and those with a gap of over 6 eV were about 1.2 eV off. The work and the dipole are unchecked. About a fifth of the library was added after this comparison: most of its magnets, ordered alloys and semimetals, every crystal of over 24 atoms, and those with Pr, Nd or a noble gas.", "properties": {"valence offset": {"bar": "missed, with a mean error in a change of 0.92 eV, against a bar of 0.35 and 1.76 for predicting no change", "least_change_taken_as_resolved": "0.95 eV"}, "conduction offset": {"bar": "missed, with a mean error in a change of 0.70 eV, against a bar of 0.35 and 1.42 for predicting no change", "least_change_taken_as_resolved": "0.95 eV"}}}, "known_limit": "Our DFT code often warns that a k-mesh, which is shifted off Γ, lacks the crystal's symmetry. For 107 bulk crystals with that warning, the HSE06 gaps were within 0.1 eV of VASP's. Its effect on the slabs is untested.", "no_result": "The electrons did not reach self-consistency.", "run_times": ["structure search with the learned potential PET-MAD and D3 (192 atoms): 274 s on 16 vCPUs (Intel Xeon).", "r²SCAN+rVV10 potentials and edges of a bulk crystal in our DFT code, 2 runs (6 to 20 atoms): 8 to 50 s each on 16 vCPUs (AMD EPYC, Intel Xeon).", "HSE06 band edges of a bulk crystal in our DFT code (6 atoms): 10 s on 16 vCPUs (AMD EPYC).", "HSE06 band edges of a bulk crystal in our DFT code (20 atoms): 26 s on 60 vCPUs (Intel Xeon).", "r²SCAN+rVV10 relaxation of a slab in our DFT code (192 atoms): 21,475 s on 60 vCPUs (Intel Xeon).", "r²SCAN+rVV10 relaxation of a slab in our DFT code, with no result: 25,440 s on 60 vCPUs (Intel Xeon).", "r²SCAN+rVV10 relaxation of a slab in our DFT code (120 atoms): 164 s on 16 vCPUs (AMD EPYC).", "r²SCAN+rVV10 relaxation of a slab in our DFT code (72 atoms): 459 s on 16 vCPUs (AMD EPYC).", "r²SCAN+rVV10 single point of a slab in our DFT code (72 atoms): 692 s on 16 vCPUs (AMD EPYC).", "r²SCAN+rVV10 single point of a slab in our DFT code (120 atoms): 170 s on 16 vCPUs (AMD EPYC)."]}